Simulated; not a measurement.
{"series": "Core-level shifts of Sn in SiGe, ordered as zinc blende (the real alloy is random)", "what_changes": "its site, its partner and the charge", "about": "These values are gathered from the members' own records, and the series may have further members that aren't given here. A pair of members is compared in the methods that have both. The methods disagree on it if two put it in opposite orders, each by more than any stated margin, and it's otherwise too close to tell if one is within that margin. Signs are counted likewise. A percentage is null where the mean size is within the margin. Agreement between methods doesn't show that they're right.", "quantities": [{"quantity": "its Sn 3d shift, against the line of Sn_Ge(0) in the same crystal, in eV", "methods_and_checks": ["Each is a ΔSCF shift in VASP, with a whole core hole, on r²SCAN's structure in a cell of 216 sites, and is positive for a higher binding energy. A small v is a vacancy. This method missed its lab check: r²SCAN's shifts of hosts' atoms were a mean 56% off those measured for the same bonds at surfaces, at interfaces and in films, mostly too large at charged defects and too small at neutral ones, and its shifts of guests were 89% off. That of Si–H in silicon had the wrong sign, and no metal's line was checked. With one k-point, atoms that should be alike beside a deep defect in silicon can differ in their places and shifts, and the most shifted of them is the one given. This host's narrow gap probably gives it the same error."], "members": [{"member": "Sb_Si–Sn_Ge(+1)", "note": "The Sn has 3 Si at 2.53 Å and 1 Sb at 2.75 Å. Of the reference Sn_Ge(0): In the search for starts, the same atoms had a lower state as another defect, so this one is metastable.", "r²SCAN": 0.51, "HSE06": 0.53, "PBEsol": 0.48}, {"member": "Sn_Ge–F_i(+1)", "note": "The Sn has 1 F at 2.13 Å and 3 Si at 2.50 to 2.52 Å. Of the reference Sn_Ge(0): In the search for starts, the same atoms had a lower state as another defect, so this one is metastable.", "r²SCAN": 1.03, "HSE06": 1.09, "PBEsol": 0.87}, {"member": "Sn_Ge–F_i(-1)", "note": "The Sn has 4 Si at 2.55 to 2.63 Å. Of the reference Sn_Ge(0): In the search for starts, the same atoms had a lower state as another defect, so this one is metastable.", "r²SCAN": -0.58, "HSE06": -0.59, "PBEsol": -0.53}, {"member": "Sn_Ge–H_i(-1)", "note": "The Sn has 4 Si at 2.56 to 2.72 Å. Of the reference Sn_Ge(0): In the search for starts, the same atoms had a lower state as another defect, so this one is metastable.", "r²SCAN": -0.71, "HSE06": -0.72, "PBEsol": -0.64}, {"member": "Sn_Ge–v_Si(-2)", "note": "The Sn has 3 Si at 2.74 Å and 3 Ge at 2.92 to 2.93 Å. Of the reference Sn_Ge(0): In the search for starts, the same atoms had a lower state as another defect, so this one is metastable.", "r²SCAN": -0.41, "HSE06": -0.29}], "agreement": {"margin": 0.1, "all methods": {"on_each_member's_sign": {"agree": 5, "disagree": 0}, "on_each_pair's_order": {"agree": 10, "disagree": 0}}, "HSE06 against r²SCAN": {"on_each_member's_sign": {"agree": 5, "disagree": 0}, "on_each_pair's_order": {"agree": 10, "disagree": 0}, "mean_difference": 0.036, "mean_absolute_difference_as_percent_of_the_mean_size": 6.8, "mean_absolute_difference_in_changes_between_members_as_percent_of_their_mean_size": 7.2}, "PBEsol against r²SCAN": {"on_each_member's_sign": {"agree": 4, "disagree": 0}, "on_each_pair's_order": {"agree": 6, "disagree": 0}, "mean_difference": -0.0175, "mean_absolute_difference_as_percent_of_the_mean_size": 11.0, "mean_absolute_difference_in_changes_between_members_as_percent_of_their_mean_size": 12.2}}}]}